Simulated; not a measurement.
{"material": "P6₃mc CdS(10-10) on P2₁/c GeS₂(001)", "family": "junctions of semiconductors and insulators", "design": {"substrate": "GeS2", "film": "CdS", "fit": 1}, "method": "One abrupt interface between two stoichiometric slabs in vacuum, at 0 K, with the film strained to the substrate. Indices are on the axes of each space group's standard setting. Each crystal was relaxed beforehand in r²SCAN+rVV10 in VASP. The learned potential PET-MAD ranked its faces and endings, and with D3 chose the arrangement, and but for magnetic metals and some other magnets set the film's thinning and inner displacements and each slab's far face, which DFT holds as they are. r²SCAN+rVV10 in our DFT code (PAW, 480 eV, dipole correction) relaxed up to 6 Å on each side of the interface, and the same atoms of each slab alone, for up to three pairs of endings. The values are those of the pair with the highest work of separation less the cost of its two cuts, which is the potential's less what the bare slabs gain in DFT. Band edges are those of the unstrained bulk crystals in HSE06, plus any spin–orbit shift from r²SCAN in VASP, lined up by the atoms' potentials in each slab's middle, and followed to the interface along any field there.", "check_against_measurements": {"summary": "The valence offsets were compared with published measurements on 103 pairs, whatever face was measured, and the conduction offsets on 40, many of them derived from measured gaps. They were 0.91 and 0.93 eV off (root mean square). Half of the valence offsets were within 0.38 eV, but 19 missed by over 1 eV, and the worst by 3.9 eV. Sorted afterwards, those with a face that is said to be made neutral by a partly filled plane, or with a warning of a field, did no better than predicting no change, and those with a gap of over 6 eV were about 1.2 eV off. The work and the dipole are unchecked. About a fifth of the library was added after this comparison: most of its magnets, ordered alloys and semimetals, every crystal of over 24 atoms, and those with Pr, Nd or a noble gas.", "properties": {"valence offset": {"bar": "missed, with a mean error in a change of 0.92 eV, against a bar of 0.35 and 1.76 for predicting no change", "least_change_taken_as_resolved": "0.95 eV"}, "conduction offset": {"bar": "missed, with a mean error in a change of 0.70 eV, against a bar of 0.35 and 1.42 for predicting no change", "least_change_taken_as_resolved": "0.95 eV"}}}, "warnings": ["Only those faces of GeS₂ that have small cells were tried, so it may have one of lower energy.", "Nothing tests how far the two crystals would react in time, or whether this interface could be grown. Other faces, endings or oxygen contents can give very different values."], "substrate": {"formula": "GeS2", "space_group": "P2_1/c", "lattice_lengths_A": [6.717, 16.117, 11.461], "face": "(001)", "cells_in_the_ending": 1, "outer_planes_before_relaxing": "S₅, S at 0.5 Å, Ge₄S₂ at 1.3 Å, Ge₄S₂ at 2.2 Å", "on_the_relaxed_bare_face": "each element's outermost atom lies at a depth of 0.0 Å for S and 1.3 Å for Ge", "hse06_gap_eV": 3.46, "r2scan_rvv10_gap_without_spin_orbit_coupling_eV": 2.72, "spin_orbit_coupling_included": true, "bare_ionisation_energy_eV": 7.13, "bare_electron_affinity_eV": 3.67}, "film": {"formula": "CdS", "space_group": "P6_3mc", "lattice_lengths_A": [4.149, 4.149, 6.761], "face": "(10-10)", "cells_in_the_ending": 1, "outer_planes_before_relaxing": "CdS, CdS at 1.2 Å", "on_the_relaxed_bare_face": "each element's outermost atom lies at a depth of 0.0 Å for S and 0.8 Å for Cd", "note": "The lattice lengths are the unstrained crystal's, and the bare levels the strained film's.", "hse06_gap_eV": 2.19, "r2scan_rvv10_gap_without_spin_orbit_coupling_eV": 1.59, "spin_orbit_coupling_included": true, "bare_ionisation_energy_eV": 6.76, "bare_electron_affinity_eV": 4.56}, "fit": "4 cells of CdS(10-10) on 1 of GeS₂(001), with [0001] along [100], in 108.3 Å² and 192 atoms; the film is strained by −0.7% and −2.9% in the plane and +2.2% along its normal", "values": {"valence_offset_eV": 0.81, "conduction_offset_eV": -0.46, "work_of_separation_J_per_m2": 0.23, "shortest_distance_across_A": 2.98, "interface_dipole_eV": 0.44, "alignment": "straddling (type I), with the lower conduction edge in CdS and the higher valence edge in CdS"}, "standard_errors": {}, "definitions": {"valence_offset_eV": "The film's valence edge less the substrate's.", "conduction_offset_eV": "The film's conduction edge less the substrate's.", "work_of_separation_J_per_m2": "The energy to part the interface into two relaxed slabs, with the film still strained.", "shortest_distance_across_A": "The shortest distance between an atom of the substrate and one of the film.", "interface_dipole_eV": "How far joining raises the film's levels against the substrate's, from where a common vacuum level puts them."}, "search": ["the learned potential PET-MAD, with D3's dispersion, relaxed 32 placings, and has a work of separation of 0.26 J/m² for this one", "GeS₂ ends, before relaxing and in one cell of its face, in S₅, S at 0.5 Å, Ge₄S₂ at 1.3 Å, Ge₄S₂ at 2.2 Å", "CdS ends, before relaxing and in one cell of its face, in CdS, CdS at 1.2 Å"], "other_endings": [], "bonding": "shortest distance across 2.98 Å (Cd–S, the film's atom first); contacts within 1.17 times their covalent radii and 0.7 Å of both atoms' shortest: none", "structure": {"cell_A": [[6.717, 0.0, 0.0], [0.0, 16.117, 0.0], [0.0, 0.0, 56.0]], "symbols": "S S S S S S S Ge S Ge Ge Ge Ge Ge Ge S Ge S S S S S S S S S S S S S S Ge S Ge Ge Ge Ge Ge Ge S Ge S S S S S S S S S S S S S S Ge S Ge Ge Ge Ge Ge Ge S Ge S S S S S S S S S S S S S S Ge S Ge Ge Ge Ge Ge Ge S Ge S S S S S S S Cd S Cd S Cd S Cd S Cd S Cd S Cd S Cd S Cd S Cd S Cd S Cd S Cd S Cd S Cd S Cd S Cd S Cd S Cd S Cd S Cd S Cd S Cd S Cd S Cd S Cd S Cd S Cd S Cd S Cd S Cd S Cd S Cd S Cd S Cd S Cd S Cd S Cd S Cd S Cd S Cd S Cd S Cd S Cd S Cd S Cd S Cd S Cd S", "substrate_atoms": 96, "positions_from_the_learned_potential_A": [[4.19, 5.24, 6.52], [0.81, 5.28, 6.53], [2.17, 1.76, 6.68], [5.54, 8.61, 6.81], [1.5, 14.32, 6.88], [4.84, 12.15, 6.96], [4.79, 15.66, 7.8], [2.59, 16.02, 7.83], [1.43, 10.85, 7.87], [2.5, 5.55, 7.93], [5.95, 10.47, 7.94], [5.85, 4.9, 7.95], [1.46, 12.94, 8.61], [1.34, 2.41, 8.65], [4.8, 13.6, 8.63], [5.87, 2.81, 8.71], [4.72, 7.97, 8.79], [2.52, 7.59, 8.83], [2.47, 4.09, 9.59], [5.81, 6.24, 9.71], [1.76, 0.55, 9.8], [5.15, 9.83, 9.92], [6.5, 13.31, 10.02], [3.11, 13.29, 10.04], [4.13, 2.71, 12.32], [0.73, 2.72, 12.34], [2.06, 6.24, 12.41], [5.47, 15.53, 12.59], [1.42, 9.82, 12.61], [4.75, 11.99, 12.77], [4.7, 8.47, 13.5], [2.5, 8.1, 13.55], [1.36, 13.26, 13.65], [2.43, 2.44, 13.72], [5.88, 13.65, 13.73], [5.77, 3.1, 13.75], [1.38, 11.16, 14.37], [1.26, 5.59, 14.4], [4.72, 10.5, 14.41], [5.79, 5.2, 14.47], [4.64, 0.04, 14.58], [2.45, 0.41, 14.63], [2.4, 3.93, 15.36], [5.72, 1.76, 15.52], [1.68, 7.47, 15.53], [5.08, 14.3, 15.72], [6.42, 10.77, 15.79], [3.02, 10.77, 15.81], [4.04, 5.35, 18.05], [0.64, 5.34, 18.07], [1.98, 1.82, 18.14], [5.38, 8.65, 18.32], [1.33, 14.36, 18.34], [4.66, 12.19, 18.5], [4.61, 15.71, 19.23], [2.42, 16.08, 19.28], [1.27, 10.92, 19.38], [2.34, 5.62, 19.45], [5.8, 10.52, 19.46], [5.68, 4.96, 19.48], [1.29, 13.01, 20.1], [1.18, 2.46, 20.13], [4.63, 13.68, 20.13], [5.7, 2.86, 20.2], [4.56, 8.02, 20.3], [2.36, 7.65, 20.36], [2.31, 4.13, 21.09], [5.64, 6.3, 21.25], [1.59, 0.59, 21.26], [5.0, 9.88, 21.45], [6.33, 13.4, 21.52], [2.93, 13.41, 21.54], [3.98, 2.74, 23.94], [0.55, 2.75, 23.98], [1.76, 6.14, 23.93], [5.3, 15.49, 24.18], [1.21, 9.8, 24.03], [4.62, 11.98, 24.13], [4.49, 8.41, 24.73], [2.29, 8.05, 24.93], [1.18, 13.22, 25.27], [2.27, 2.45, 25.33], [5.71, 13.57, 25.23], [5.6, 3.11, 25.4], [1.21, 11.07, 25.86], [1.16, 5.57, 26.02], [4.55, 10.41, 25.69], [5.68, 5.13, 26.3], [4.36, 16.07, 26.12], [2.2, 0.36, 26.11], [2.3, 3.9, 26.99], [5.52, 1.61, 27.09], [1.66, 7.49, 27.0], [4.69, 14.11, 27.19], [6.17, 10.64, 27.18], [2.93, 10.69, 27.18], [2.63, 13.75, 48.66], [4.89, 13.75, 49.48], [5.53, 11.73, 48.15], [1.38, 11.73, 47.94], [2.19, 15.76, 45.53], [4.72, 15.76, 45.69], [5.49, 13.74, 44.36], [1.31, 13.75, 44.33], [2.13, 13.74, 41.94], [4.67, 13.75, 41.97], [5.49, 11.73, 40.69], [1.31, 11.73, 40.66], [2.13, 15.76, 38.27], [4.67, 15.77, 38.3], [5.49, 13.74, 37.02], [1.31, 13.75, 36.99], [2.13, 13.74, 34.6], [4.67, 13.75, 34.63], [5.51, 11.76, 33.35], [1.32, 11.74, 33.33], [2.14, 15.71, 30.84], [4.73, 15.75, 30.94], [5.85, 13.81, 29.79], [1.53, 13.75, 29.42], [2.63, 1.66, 48.66], [4.89, 1.66, 49.48], [5.53, 15.76, 48.15], [1.38, 15.76, 47.94], [2.19, 3.67, 45.53], [4.72, 3.67, 45.69], [5.49, 1.66, 44.36], [1.31, 1.66, 44.33], [2.13, 1.65, 41.94], [4.67, 1.66, 41.97], [5.49, 15.76, 40.69], [1.31, 15.76, 40.66], [2.13, 3.67, 38.27], [4.67, 3.68, 38.3], [5.49, 1.66, 37.02], [1.31, 1.66, 36.99], [2.13, 1.65, 34.6], [4.67, 1.66, 34.63], [5.53, 15.76, 33.35], [1.35, 15.75, 33.29], [2.12, 3.6, 30.9], [4.69, 3.64, 30.98], [5.88, 1.65, 30.04], [1.53, 1.63, 29.56], [2.63, 5.69, 48.66], [4.89, 5.69, 49.48], [5.53, 3.67, 48.15], [1.38, 3.68, 47.94], [2.19, 7.7, 45.53], [4.72, 7.7, 45.69], [5.49, 5.69, 44.36], [1.31, 5.69, 44.33], [2.13, 5.68, 41.94], [4.67, 5.69, 41.97], [5.49, 3.67, 40.69], [1.31, 3.68, 40.66], [2.13, 7.7, 38.27], [4.67, 7.71, 38.3], [5.49, 5.69, 37.02], [1.31, 5.69, 36.99], [2.13, 5.68, 34.6], [4.67, 5.69, 34.63], [5.52, 3.67, 33.38], [1.33, 3.67, 33.33], [2.11, 7.65, 30.96], [4.67, 7.7, 30.97], [5.85, 5.66, 30.19], [1.47, 5.66, 29.63], [2.63, 9.72, 48.66], [4.89, 9.72, 49.48], [5.53, 7.7, 48.15], [1.38, 7.7, 47.94], [2.19, 11.73, 45.53], [4.72, 11.73, 45.69], [5.49, 9.72, 44.36], [1.31, 9.72, 44.33], [2.13, 9.71, 41.94], [4.67, 9.72, 41.97], [5.49, 7.7, 40.69], [1.31, 7.7, 40.66], [2.13, 11.73, 38.27], [4.67, 11.74, 38.3], [5.49, 9.72, 37.02], [1.31, 9.72, 36.99], [2.13, 9.71, 34.6], [4.67, 9.72, 34.63], [5.49, 7.71, 33.38], [1.3, 7.69, 33.37], [2.12, 11.85, 30.9], [4.7, 11.87, 30.95], [5.81, 9.78, 30.25], [1.46, 9.73, 29.8]], "relaxed_positions_A": [[4.19, 5.24, 6.52], [0.81, 5.28, 6.53], [2.17, 1.76, 6.68], [5.54, 8.61, 6.81], [1.5, 14.32, 6.88], [4.84, 12.15, 6.96], [4.79, 15.66, 7.8], [2.59, 16.02, 7.83], [1.43, 10.85, 7.87], [2.5, 5.55, 7.93], [5.95, 10.47, 7.94], [5.85, 4.9, 7.95], [1.46, 12.94, 8.61], [1.34, 2.41, 8.65], [4.8, 13.6, 8.63], [5.87, 2.81, 8.71], [4.72, 7.97, 8.79], [2.52, 7.59, 8.83], [2.47, 4.09, 9.59], [5.81, 6.24, 9.71], [1.76, 0.55, 9.8], [5.15, 9.83, 9.92], [6.5, 13.31, 10.02], [3.11, 13.29, 10.04], [4.13, 2.71, 12.32], [0.73, 2.72, 12.34], [2.06, 6.24, 12.41], [5.47, 15.53, 12.59], [1.42, 9.82, 12.61], [4.75, 11.99, 12.77], [4.7, 8.47, 13.5], [2.5, 8.1, 13.55], [1.36, 13.26, 13.65], [2.43, 2.44, 13.72], [5.88, 13.65, 13.73], [5.77, 3.1, 13.75], [1.38, 11.16, 14.37], [1.26, 5.59, 14.4], [4.72, 10.5, 14.41], [5.79, 5.2, 14.47], [4.64, 0.04, 14.58], [2.45, 0.41, 14.63], [2.4, 3.93, 15.36], [5.72, 1.76, 15.52], [1.68, 7.47, 15.53], [5.08, 14.3, 15.72], [6.42, 10.77, 15.79], [3.02, 10.77, 15.81], [4.04, 5.35, 18.05], [0.64, 5.34, 18.07], [1.98, 1.82, 18.14], [5.38, 8.65, 18.32], [1.33, 14.36, 18.34], [4.66, 12.19, 18.5], [4.61, 15.71, 19.23], [2.42, 16.08, 19.28], [1.27, 10.92, 19.38], [2.34, 5.62, 19.45], [5.8, 10.52, 19.46], [5.68, 4.96, 19.48], [1.29, 13.01, 20.1], [1.18, 2.46, 20.13], [4.63, 13.68, 20.13], [5.7, 2.86, 20.2], [4.56, 8.02, 20.3], [2.36, 7.65, 20.36], [2.31, 4.13, 21.09], [5.64, 6.3, 21.25], [1.59, 0.59, 21.26], [5.0, 9.88, 21.45], [6.33, 13.4, 21.52], [2.93, 13.41, 21.54], [3.99, 2.75, 23.91], [0.55, 2.76, 23.95], [1.77, 6.13, 23.94], [5.31, 15.49, 24.15], [1.21, 9.79, 24.03], [4.61, 11.99, 24.12], [4.5, 8.41, 24.72], [2.3, 8.05, 24.94], [1.18, 13.21, 25.23], [2.27, 2.45, 25.31], [5.71, 13.58, 25.22], [5.61, 3.1, 25.39], [1.2, 11.07, 25.85], [1.17, 5.57, 26.03], [4.55, 10.42, 25.68], [5.69, 5.14, 26.27], [4.38, 16.07, 26.1], [2.21, 0.36, 26.07], [2.28, 3.88, 26.99], [5.53, 1.62, 27.07], [1.67, 7.5, 27.01], [4.7, 14.13, 27.17], [6.18, 10.64, 27.17], [2.93, 10.68, 27.17], [2.62, 13.75, 48.67], [4.87, 13.75, 49.48], [5.51, 11.73, 48.15], [1.36, 11.73, 47.94], [2.18, 15.76, 45.54], [4.71, 15.76, 45.69], [5.47, 13.74, 44.37], [1.29, 13.75, 44.34], [2.12, 13.74, 41.94], [4.65, 13.75, 41.97], [5.47, 11.73, 40.7], [1.29, 11.73, 40.67], [2.12, 15.75, 38.27], [4.65, 15.77, 38.3], [5.47, 13.74, 37.02], [1.29, 13.75, 36.99], [2.12, 13.74, 34.6], [4.65, 13.75, 34.63], [5.51, 11.75, 33.38], [1.32, 11.73, 33.32], [2.14, 15.69, 30.84], [4.71, 15.74, 30.95], [5.88, 13.79, 29.89], [1.53, 13.74, 29.39], [2.62, 1.66, 48.67], [4.87, 1.66, 49.48], [5.51, 15.76, 48.15], [1.36, 15.76, 47.94], [2.18, 3.67, 45.54], [4.71, 3.67, 45.69], [5.47, 1.66, 44.37], [1.29, 1.66, 44.34], [2.12, 1.65, 41.94], [4.65, 1.66, 41.97], [5.47, 15.76, 40.7], [1.29, 15.76, 40.67], [2.12, 3.67, 38.27], [4.65, 3.68, 38.3], [5.47, 1.66, 37.02], [1.29, 1.66, 36.99], [2.12, 1.65, 34.6], [4.65, 1.66, 34.63], [5.52, 15.76, 33.37], [1.34, 15.75, 33.28], [2.12, 3.6, 30.9], [4.68, 3.64, 30.99], [5.89, 1.65, 30.12], [1.52, 1.62, 29.54], [2.62, 5.69, 48.67], [4.87, 5.69, 49.48], [5.51, 3.67, 48.15], [1.36, 3.67, 47.94], [2.18, 7.7, 45.54], [4.71, 7.7, 45.69], [5.47, 5.68, 44.37], [1.29, 5.69, 44.34], [2.12, 5.68, 41.94], [4.65, 5.69, 41.97], [5.47, 3.67, 40.7], [1.29, 3.67, 40.67], [2.12, 7.69, 38.27], [4.65, 7.71, 38.3], [5.47, 5.68, 37.02], [1.29, 5.69, 36.99], [2.12, 5.68, 34.6], [4.65, 5.69, 34.63], [5.51, 3.67, 33.4], [1.32, 3.67, 33.32], [2.11, 7.66, 30.95], [4.66, 7.69, 30.99], [5.85, 5.66, 30.2], [1.46, 5.65, 29.61], [2.62, 9.72, 48.67], [4.87, 9.72, 49.48], [5.51, 7.7, 48.15], [1.36, 7.7, 47.94], [2.18, 11.73, 45.54], [4.71, 11.73, 45.69], [5.47, 9.71, 44.37], [1.29, 9.72, 44.34], [2.12, 9.71, 41.94], [4.65, 9.72, 41.97], [5.47, 7.7, 40.7], [1.29, 7.7, 40.67], [2.12, 11.72, 38.27], [4.65, 11.74, 38.3], [5.47, 9.71, 37.02], [1.29, 9.72, 36.99], [2.12, 9.71, 34.6], [4.65, 9.72, 34.63], [5.49, 7.7, 33.4], [1.3, 7.69, 33.35], [2.12, 11.83, 30.89], [4.68, 11.85, 30.96], [5.81, 9.77, 30.3], [1.44, 9.72, 29.77]], "largest_force_eV_per_A": 0.047}, "run_times": ["structure search with the learned potential PET-MAD and D3 (192 atoms): 290 s on 16 vCPUs (AMD EPYC).", "r²SCAN+rVV10 potentials and edges of a bulk crystal in our DFT code, 2 runs (4 to 48 atoms): 5 to 17 s each on 16 vCPUs (AMD EPYC, Intel Xeon).", "HSE06 band edges of a bulk crystal in our DFT code (48 atoms): 70 s on 60 vCPUs (Intel Xeon).", "HSE06 band edges of a bulk crystal in our DFT code (4 atoms): 23 s on 16 vCPUs (Intel Xeon).", "r²SCAN+rVV10 relaxation of a slab in our DFT code, 3 runs (96 to 192 atoms): 200 to 892 s each on 16 vCPUs (Intel Xeon).", "r²SCAN+rVV10 single point of a slab in our DFT code, 3 runs (96 to 192 atoms): 89 to 485 s each on 16 vCPUs (Intel Xeon)."]}